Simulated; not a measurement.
{"formula": "ScNi4", "space_group": "C2/m", "property": "magnetocrystalline anisotropy and orbital moments", "method": {"name": "r²SCAN with spin–orbit coupling, in the projected form, by second variation, summed by tetrahedra, without the spins' canting", "program": "dft", "known_error": "On 20 ferromagnetic metals in our tests, given their measured structures and orders, it had the measured easy direction for 16 and the anisotropy constant within a factor of two for 10, but another order can reverse its sign. r²SCAN has no unique form for spins that can tilt. On 60 random magnets with small cells, in the DFT code but with smearing, older PAW data and coarser k-meshes, the spin–orbit part in its multicollinear form, which we trust less, differed from the projected form's by a median of 21%, and had the other sign for 6."}, "notes": ["The anisotropy field is 2K/M, the magnetic hardness is √(K/μ₀M²), and the bound on the energy product is for a coercivity as large as that field.", "The anisotropy is for 0 K, and includes the dipolar energy. We haven't tested the orbital moments against measurements.", "An element's sites are numbered as they come in the structure."], "caution": "The crystal's structure or ground state is in some doubt; see the notes after the results.", "values": {"anisotropy_constant_MJ_per_m3": 0.096, "anisotropy_energy_meV_per_magnetic_atom": 0.0093, "easy_axis": "[1 0 −0.90]", "hard_axis": "[1 0 0.30]", "direction_is_clear_of_the_k_point_error": true, "anisotropy_field_T": 1.2, "magnetic_hardness_parameter": 1.7, "bound_on_the_energy_product_kJ_per_m3": 8, "spin_magnetisation_T": 0.2, "orbital_moments_μB": {"spins along [1 0 −0.90]": {"Sc1": -0.005, "Sc2": -0.004, "Ni1": 0.021, "Ni2": 0.024, "Ni3": 0.022, "Ni4": 0.027}, "spins along b": {"Sc1": -0.004, "Sc2": -0.004, "Ni1": 0.025, "Ni2": 0.028, "Ni3": 0.027, "Ni4": 0.025}}}, "structure": {"cell": {"a": 4.678, "b": 8.126, "c": 9.98, "beta": 99.52}, "sites": [["Sc", "2a", 0, 0, 0], ["Sc", "4i", 0.1276, 0, 0.3556], ["Ni", "4g", 0, 0.3332, 0], ["Ni", "4i", 0.4279, 0, 0.7995], ["Ni", "8j", 0.1405, 0.3322, 0.4065], ["Ni", "8j", 0.1822, 0.2512, 0.8003]], "relaxed_in": "r²SCAN", "starting_structure": "a guess, made by putting other elements into another crystal's structure, and relaxing or resizing it with learned potentials"}, "ground_state": {"method": "r²SCAN", "program": "dft", "energy_above_hull_meV_per_atom": 0, "magnetic_order": "ferromagnetic", "kind_of_order_is_decided_in_this_method": false}, "notes_on_the_results": {"notes": ["Spin–orbit coupling is added to the collinear state by second variation. In r²SCAN the spin moments within atomic spheres are Sc1 −0.10, Sc2 −0.10, Ni1 0.36, Ni2 0.39, Ni3 0.32, Ni4 0.39 μB.", "The easiest direction is [1 0 −0.90]. Spins along b cost 0.0093 meV per magnetic atom more, and along [1 0 0.30], the hardest, 0.0139. The barrier between the first two is K = 0.096 MJ/m³, to within about 0.025 from the k-points and how they are summed.", "In meV per magnetic atom, the energy along b less that along [1 0 −0.90] is made of +0.0096 from spin–orbit coupling in second variation with smearing, −0.0007 from removing the smearing and +0.0005 from the dipolar fields between the atoms (without a sample's shape). Half the change in each element's spin–orbit energy is Sc +0.0000, Ni +0.0097. That splits what two elements cause together equally between them, and would add up to the first part if second order were exact.", "Orbital moments are means over a site's atoms, projected on orthogonalised (Löwdin) atomic orbitals, in second variation, and positive where parallel to the atom's spin.", "The dipolar part is summed over the spin density of the run without spin–orbit coupling. It leaves out each atom's field on itself, taking an atom to be all the points that lie nearest to it.", "In its projected form, r²SCAN sees the spin density only along the direction that is being tested, so a tilt of the spins away from that direction has no exchange field. Symmetry lets the spins cant when they lie along some of these directions. The projected form leaves out the energy of that canting, which can exceed the whole anisotropy, and reverse its sign.", "The finest k-mesh has 2,048 points. The directions' energies are summed on it by tetrahedra, which have no smearing but converge more slowly with the k-mesh. The density, the spin and orbital moments and the elements' shares have a Gaussian smearing of 0.1 eV. The PAW data and the cutoff, of 528 eV, are the defaults of the DFT code.", "The remaining notes are on the crystal's structure and ground state.", "The magnetic order is undecided, since the lowest states are too close to rank with confidence. DFT often gives a metal weak moments that the real one lacks, so this one's may not be real."]}, "run_times": {"this_property": ["r²SCAN single point (15 atoms, 256 k-points, spin-polarised): 26 s on 8 vCPUs (Intel Xeon).", "NumPy and SciPy, dipolar sum over the spin density: 4 s on 8 vCPUs (Intel Xeon).", "r²SCAN single point with force-theorem magnetic anisotropy, continued from the converged state (15 atoms, 256 k-points, 2,048-point k-mesh for the non-self-consistent bands, spin-polarised): 5.5 min on 8 vCPUs (Intel Xeon).", "Together these used 48 vCPU-minutes."]}}